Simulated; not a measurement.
{"formula": "La5Sn3N", "space_group": "C2/m", "property": "orbital make-up of the electronic states", "method": {"name": "r²SCAN, with Löwdin's projections of the states", "program": "our DFT code", "known_error": "In our tests on 61 crystals, our DFT code and VASP agreed within 0.05 eV on a centre and 1 point on a share nine times in ten, but another choice of orbitals often changes a share by 10 to 60% of itself, and typically moves a centre by 0.1 eV, or by 0.3 for an early metal's d and 0.7 for a metal's p."}, "notes": ["Our DFT code projects the states on free atoms' orbitals, made orthogonal by Löwdin's method, and our own script averages over energy, so counts and shares are approximate.", "A shell's centre is the mean energy of the middle 80% of its filled states, over all its element's atoms, and its marks are the means around their 10% and 90% points. Its count includes its share of the bonds, so a formally empty shell has one too.", "What a shell has below the lowest energy that is counted, as in the 2s bands of N, O and F, is left out, so its count can be short.", "Energies are from the Fermi level, and states are counted down to −12 eV, or −17 for Sn 5s. A shell may have gaps between its marks, so its centre is a mean and needn't be a level. Weight in a distant band can pull a mark far out, and the centre too.", "Densities of states are of both spins, and are converged to about 5%, except beside narrow peaks and in dips. Those at the Fermi level are averaged over about 0.1 eV, so beside a steep edge they take in its tail.", "The rest of the states lies in shells that aren't named, such as most elements' outer s, or in no orbital, as between the atoms. Most metals' empty p shells aren't projected on, so their neighbours' counts and shares take in part of that weight.", "The d shell of La is wide enough to take in part of the neighbours' states, so its weight in the filled states and at the Fermi level can be too high.", "The f shell of La is empty in the free atom, so its count is mixed in from other states, and its weight in the filled states and at the Fermi level depends much on the projection.", "These states are calculated without spin–orbit coupling, which would split Sn 5p."], "structure": {"cell": {"a": 9.441, "b": 16.335, "c": 6.93, "beta": 89.68}, "sites": [["La", "4g", 0, 0.3233, 0], ["La", "4h", 0, 0.3435, 0.5], ["La", "4i", 0.2137, 0, 0.238], ["La", "8j", 0.1076, 0.1073, 0.7438], ["Sn", "4i", 0.4059, 0, 0.7743], ["Sn", "8j", 0.2026, 0.2026, 0.2623], ["N", "2a", 0, 0, 0], ["N", "2c", 0, 0, 0.5]], "relaxed_in": "r²SCAN", "starting_structure": "a guess, made by putting other elements into another crystal's structure, and relaxing or resizing it with learned potentials"}, "values": {"filled_shells": {"La 5d": {"electrons_per_atom": 1.9, "centre_eV": -1.7, "lower_mark_eV": -5.1, "upper_mark_eV": -0.3}, "La 4f": {"electrons_per_atom": 0.2, "centre_eV": -1.25, "lower_mark_eV": -3.3, "upper_mark_eV": -0.2}, "Sn 5s": {"electrons_per_atom": 1.4, "centre_eV": -6.67, "lower_mark_eV": -7.2, "upper_mark_eV": -5.4}, "Sn 5p": {"electrons_per_atom": 3.0, "centre_eV": -1.28, "lower_mark_eV": -2.4, "upper_mark_eV": -0.3}, "N 2p": {"electrons_per_atom": 4.0, "centre_eV": -2.66, "lower_mark_eV": -3.1, "upper_mark_eV": -1.6}}, "states_at_the_fermi_level_per_eV_per_atom": 0.27, "mean_states_per_eV_per_atom_in_ranges_from_the_fermi_level": {"−1.5 to 0 eV": 0.83, "−0.3 to 0 eV": 0.82, "0 to 0.3 eV": 0.29, "0 to 1.5 eV": 0.67}, "shares_at_the_fermi_level_percent": {"La 5d": 59, "Sn 5p": 29, "La 4f": 5, "N 2p": 1, "Sn 5s": 1, "the rest": 6}, "states_at_the_fermi_level_per_eV_per_atom_of_its_element": {"La 5d": 0.28, "La 4f": 0.023, "Sn 5s": 0.005, "Sn 5p": 0.23, "N 2p": 0.03}}, "ground_state": {"method": "r²SCAN", "program": "our DFT code", "energy_above_hull_meV_per_atom": 7, "magnetic_order": "none"}, "notes_on_the_results": {"notes": ["Within 1.5 eV of the Fermi level the density of states, per eV and atom and averaged over about 0.1 eV, is highest (1.18) at −0.30 eV. It stays above half of that from −0.72 to −0.08 eV. Within 1.5 eV of the Fermi level it is lowest (0.24) at +0.05 eV."]}, "run_times": {"this_property": ["Our DFT code, r²SCAN single point with density of states (18 atoms, 5×5×5 k-mesh, 640-point k-mesh for the density of states): 90 s on 16 vCPUs (AMD EPYC)."]}}